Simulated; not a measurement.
{"formula": "Sc6Ru5Pt", "space_group": "Immm", "property": "plasma frequency and Fermi velocity", "method": {"name": "r²SCAN", "program": "The DFT code and BoltzTraP2 26.3.1", "known_error": "In our tests on 28 metals, its plasma frequencies missed the measured ones by 13% in the median and were mostly too high, most of all in the magnets Fe and FeSn, at 1.7 and 2.6 times the measured."}, "notes": ["BoltzTraP2 interpolated the bands from 9786 irreducible k-points. The sums over the Fermi surface are at 300 K, without spin–orbit coupling. The plasma frequency is Drude's, unscreened. All electrons are taken to have one mean free path λ, which isn't calculated. Correlations that make electrons heavier are left out."], "values": {"plasma_frequency_eV": 6.17, "rms_fermi_velocity_1e5_m_per_s": 6.84, "resistivity_times_mean_free_path_1e-16_ohm_m2": 9.28, "lowest_plasma_frequency_eV": 5.74, "highest_plasma_frequency_eV": 6.65, "resistivity_times_mean_free_path_along_best_axis_1e-16_ohm_m2": 8.08, "resistivity_times_mean_free_path_along_worst_axis_1e-16_ohm_m2": 10.5}, "structure": {"cell": {"a": 4.532, "b": 6.413, "c": 13.566}, "sites": [["Sc", "4g", 0, 0.2429, 0], ["Sc", "8l", 0, 0.2536, 0.3308], ["Ru", "2b", 0, 0.5, 0.5], ["Ru", "4i", 0, 0, 0.1669], ["Ru", "4j", 0.5, 0, 0.3351], ["Pt", "2c", 0.5, 0.5, 0]], "relaxed_in": "r²SCAN", "starting_structure": "a guess, made by putting other elements into a known structure and scaling its cell"}, "ground_state": {"method": "r²SCAN", "program": "dft", "energy_above_hull_meV_per_atom": 0, "magnetic_order": "none"}, "notes_on_the_results": {"notes": ["The plasma frequency is 6.65 eV along b, 6.09 along c and 5.74 along a, with a root mean square of 6.17. On their own k-mesh, these sums have 0.51 states per eV and atom at the Fermi level.", "The resistivity times λ is 8.08 × 10⁻¹⁶ Ω m² along b, 9.57 along c and 10.5 along a, with a harmonic mean of 9.28."]}, "run_times": {"this_property": ["r²SCAN single point with band energies, 22 runs (12 atoms, 240 k-points): from 8 s (bands at 77 k-points) to 64 s (bands at 1,087 k-points) on 16 vCPUs, summing to 15 min.", "BoltzTraP2, band interpolation and Boltzmann transport, 4 runs (12 atoms, 9 bands): from 6 s (77 irreducible k-points) to 10 s (1,178 irreducible k-points) on 4 vCPUs (AMD EPYC), summing to 30 s.", "BoltzTraP2, band interpolation and Boltzmann transport, 2 runs (12 atoms, 9 bands): 37 s (3,306 irreducible k-points) and 5.2 min (9,786 irreducible k-points) on 32 vCPUs.", "Together these used 7.2 vCPU-hours."]}}